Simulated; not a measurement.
{"material": "Im-3m K(110) on P6₃/mmc MoS₂(0001)", "family": "metals on semiconductors and insulators", "design": {"substrate": "MoS2", "film": "K", "fit": 1}, "method": "One abrupt interface between two stoichiometric slabs in vacuum, at 0 K, with the film strained to the substrate. Indices are on the axes of each space group's standard setting. Each crystal was relaxed beforehand in r²SCAN+rVV10 in VASP. The learned potential PET-MAD ranked its faces and endings, and with D3 chose the arrangement, and but for magnetic metals and some other magnets set the film's thinning and inner displacements and each slab's far face, which DFT holds as they are. r²SCAN+rVV10 in our DFT code (PAW, 480 eV, dipole correction) relaxed up to 6 Å on each side of the interface, and the same atoms of each slab alone, for up to three pairs of endings. The values are those of the pair with the highest work of separation less the cost of its two cuts, which is the potential's less what the bare slabs gain in DFT. Band edges are those of the unstrained bulk crystals in HSE06, plus any spin–orbit shift from r²SCAN in VASP, lined up by the atoms' potentials in each slab's middle, and followed to the interface along any field there.", "check_against_measurements": {"summary": "The barriers were compared with published measurements on 249 pairs, whatever face was measured and with a pair's two barriers related by its measured gap, and were 0.45 eV off for electrons and 0.53 for holes (root mean square), with the largest misses on wide gaps. Their differences between two substrates under one metal beat predicting none, though for electrons only narrowly without the gaps of over 5 eV, but those between two metals on one substrate didn't: they were 0.44 eV off against 0.38, though 70% of those measured at 0.2 eV or more had the right sign. The works were compared with those of 62 pairs, mostly from liquid drops on ceramics or glass and then raised by 28% (the median by which the solid metals' calculated surface energies exceed their liquids' measured surface tensions), and were 0.76 J/m² too high on average, most of all on nitrides, SiC and diamond, and their differences were worse than predicting none (1.04 against 0.54 J/m²). The dipole is unchecked. Where two metals' barriers were calculated to differ by 0.65 eV or more, the measured difference was typically a third of that, so a ranking of metals is the calculation's, and may not hold in real contacts. The 25 electron barriers that were calculated at 0.6 eV or less, with 1.5 eV or more for holes, were 0.5 eV too low on average. About a fifth of the library was added after this comparison: most of its magnets, ordered alloys and semimetals, every crystal of over 24 atoms, and those with Pr, Nd or a noble gas. Eleven electron barriers with those metals, seven of them Cr's, were then 0.77 eV off, or 0.43 without Cr on BN, which was 2.2 eV too low. Three more were stopped unfinished.", "properties": {"electron barrier": {"bar": "missed, with an error in a change of substrate of 0.63 eV, against a bar of 0.40 and 1.31 for predicting no change", "least_change_taken_as_resolved": "0.65 eV"}, "hole barrier": {"bar": "missed, with an error in a change of substrate of 0.80 eV, against a bar of 0.40 and 1.71 for predicting no change", "least_change_taken_as_resolved": "0.8 eV"}}, "failed": {"a barrier's change between two metals on one substrate": "an error of 0.44 eV, against a bar of 0.40 and 0.38 for predicting no change", "work of separation": "an error in a change of 1.04 J/m², against a bar of 0.45 and 0.54 for predicting no change"}}, "known_limit": "Against measurements of liquid metals on crystals with a gap, this method's works of separation did worse than predicting no change. They are those of ideal, clean faces, and can be many times the measured ones, above all on diamond, SiC and nitrides.", "warnings": ["Nothing tests how far the two crystals would react in time, or whether this interface could be grown. Other faces, endings or oxygen contents can give very different values."], "substrate": {"formula": "MoS2", "space_group": "P6_3/mmc", "lattice_lengths_A": [3.175, 3.175, 12.402], "face": "(0001)", "cells_in_the_ending": 1, "outer_planes_before_relaxing": "S, Mo at 1.6 Å", "on_the_relaxed_bare_face": "each element's outermost atom lies at a depth of 0.0 Å for S and 1.6 Å for Mo", "hse06_gap_eV": 1.45, "r2scan_rvv10_gap_without_spin_orbit_coupling_eV": 1.01, "spin_orbit_coupling_included": true, "bare_ionisation_energy_eV": 5.73, "bare_electron_affinity_eV": 4.29}, "film": {"formula": "K", "space_group": "Im-3m", "lattice_lengths_A": [5.304, 5.304, 5.304], "face": "(110)", "cells_in_the_ending": 1, "outer_planes_before_relaxing": "K, K at 3.8 Å", "note": "The lattice lengths are the unstrained crystal's, and the bare levels the strained film's.", "bare_work_function_eV": 2.4}, "fit": "3 cells of K(110) on 7 of MoS₂(0001), with [001] along [1-100], in 61.1 Å² and 96 atoms; the film is strained by +3.7% and −1.2% in the plane and −1.5% along its normal", "values": {"electron_barrier_eV": 0.4, "hole_barrier_eV": 1.05, "work_of_separation_J_per_m2": 0.68, "shortest_distance_across_A": 3.05, "interface_dipole_eV": -2.29}, "standard_errors": {}, "definitions": {"electron_barrier_eV": "The substrate's conduction edge less the Fermi level.", "hole_barrier_eV": "The Fermi level less the substrate's valence edge.", "work_of_separation_J_per_m2": "The energy to part the interface into two relaxed slabs, with the film still strained.", "shortest_distance_across_A": "The shortest distance between an atom of the substrate and one of the film.", "interface_dipole_eV": "How far joining raises the film's levels against the substrate's, from where a common vacuum level puts them."}, "search": ["the learned potential PET-MAD, with D3's dispersion, relaxed 32 placings, and has a work of separation of 0.95 J/m² for this one", "MoS₂ ends, before relaxing and in one cell of its face, in S, Mo at 1.6 Å"], "other_endings": [], "bonding": "shortest distance across 3.05 Å (K–S, the film's atom first); contacts within 1.17 times their covalent radii and 0.7 Å of both atoms' shortest: K–S 14.7 per nm² at 3.05–3.44 Å", "structure": {"cell_A": [[0.0, 5.499, 0.0], [-11.112, -2.749, 0.0], [0.0, 0.0, 50.4]], "symbols": "S Mo S S Mo S S Mo S S Mo S S Mo S S Mo S S Mo S S Mo S S Mo S S Mo S S Mo S S Mo S S Mo S S Mo S S Mo S S Mo S S Mo S S Mo S S Mo S S Mo S S Mo S S Mo S S Mo S S Mo S S Mo S S Mo S S Mo S S Mo S K K K K K K K K K K K K", "substrate_atoms": 84, "positions_from_the_learned_potential_A": [[-7.94, 0.92, 7.61], [-9.53, 1.83, 9.16], [-7.94, 0.92, 10.72], [-9.52, 1.83, 13.77], [-7.94, 0.92, 15.32], [-9.52, 1.83, 16.88], [-7.94, 0.92, 19.97], [-9.52, 1.83, 21.53], [-7.94, 0.92, 23.08], [-9.52, 1.84, 26.07], [-7.93, 0.91, 27.63], [-9.52, 1.85, 29.18], [-4.76, 0.92, 7.61], [-6.35, 1.83, 9.16], [-4.76, 0.92, 10.72], [-6.35, 1.83, 13.77], [-4.76, 0.92, 15.32], [-6.35, 1.83, 16.88], [-4.76, 0.92, 19.97], [-6.35, 1.83, 21.53], [-4.76, 0.92, 23.08], [-6.35, 1.83, 26.07], [-4.76, 0.92, 27.62], [-6.34, 1.81, 29.18], [-6.35, 3.67, 7.61], [-7.94, -0.92, 9.16], [-6.35, 3.67, 10.72], [-7.94, -0.92, 13.77], [-6.35, 3.67, 15.32], [-7.94, -0.92, 16.88], [-6.35, 3.67, 19.97], [-7.94, -0.92, 21.53], [-6.35, 3.67, 23.08], [-7.93, -0.92, 26.07], [-6.34, 3.66, 27.64], [-7.92, -0.92, 29.2], [-1.59, 0.92, 7.61], [-3.18, 1.83, 9.16], [-1.59, 0.92, 10.72], [-3.17, 1.83, 13.77], [-1.59, 0.92, 15.32], [-3.17, 1.83, 16.88], [-1.59, 0.92, 19.97], [-3.17, 1.83, 21.53], [-1.59, 0.92, 23.08], [-3.17, 1.83, 26.06], [-1.58, 0.92, 27.64], [-3.19, 1.85, 29.17], [-3.18, 3.67, 7.61], [-4.76, -0.92, 9.16], [-3.18, 3.67, 10.72], [-4.76, -0.92, 13.77], [-3.17, 3.67, 15.32], [-4.76, -0.92, 16.88], [-3.17, 3.67, 19.97], [-4.76, -0.92, 21.53], [-3.17, 3.67, 23.08], [-4.76, -0.92, 26.06], [-3.17, 3.66, 27.62], [-4.73, -0.9, 29.17], [-9.53, -1.83, 7.61], [-0.0, 1.83, 9.16], [-9.53, -1.83, 10.72], [-0.0, 1.83, 13.77], [-9.52, -1.83, 15.32], [-0.0, 1.83, 16.88], [-9.52, -1.83, 19.97], [-0.0, 1.83, 21.53], [-9.52, -1.83, 23.08], [-11.1, -0.92, 26.07], [-9.52, -1.83, 27.64], [-11.11, -0.92, 29.2], [-0.0, 3.67, 7.61], [-1.59, 4.58, 9.16], [-0.0, 3.67, 10.72], [-1.59, 4.58, 13.77], [-0.0, 3.67, 15.32], [-1.59, 4.58, 16.88], [-0.0, 3.67, 19.97], [-1.59, 4.58, 21.53], [-0.0, 3.67, 23.08], [-1.57, 4.58, 26.07], [-11.1, 0.91, 27.63], [-1.58, 4.56, 29.17], [-2.28, 3.31, 42.79], [-2.28, 0.56, 39.11], [-2.3, 3.34, 35.38], [-1.95, 0.7, 31.73], [-9.68, -2.19, 42.79], [-9.69, 0.56, 39.11], [-9.69, -2.24, 35.43], [-9.5, 0.31, 31.79], [-5.98, 0.56, 42.79], [-5.98, 3.31, 39.11], [-5.99, 0.59, 35.39], [-5.94, 3.44, 31.74]], "relaxed_positions_A": [[-7.94, 0.92, 7.61], [-9.53, 1.83, 9.16], [-7.94, 0.92, 10.72], [-9.52, 1.83, 13.77], [-7.94, 0.92, 15.32], [-9.52, 1.83, 16.88], [-7.94, 0.92, 19.97], [-9.52, 1.83, 21.53], [-7.94, 0.92, 23.08], [-9.52, 1.84, 26.1], [-7.94, 0.91, 27.65], [-9.52, 1.86, 29.21], [-4.76, 0.92, 7.61], [-6.35, 1.83, 9.16], [-4.76, 0.92, 10.72], [-6.35, 1.83, 13.77], [-4.76, 0.92, 15.32], [-6.35, 1.83, 16.88], [-4.76, 0.92, 19.97], [-6.35, 1.83, 21.53], [-4.76, 0.92, 23.08], [-6.35, 1.84, 26.09], [-4.76, 0.92, 27.64], [-6.35, 1.81, 29.21], [-6.35, 3.67, 7.61], [-7.94, -0.92, 9.16], [-6.35, 3.67, 10.72], [-7.94, -0.92, 13.77], [-6.35, 3.67, 15.32], [-7.94, -0.92, 16.88], [-6.35, 3.67, 19.97], [-7.94, -0.92, 21.53], [-6.35, 3.67, 23.08], [-7.93, -0.92, 26.1], [-6.34, 3.67, 27.66], [-7.92, -0.92, 29.24], [-1.59, 0.92, 7.61], [-3.18, 1.83, 9.16], [-1.59, 0.92, 10.72], [-3.17, 1.83, 13.77], [-1.59, 0.92, 15.32], [-3.17, 1.83, 16.88], [-1.59, 0.92, 19.97], [-3.17, 1.83, 21.53], [-1.59, 0.92, 23.08], [-3.16, 1.83, 26.08], [-1.59, 0.92, 27.66], [-3.19, 1.85, 29.21], [-3.18, 3.67, 7.61], [-4.76, -0.92, 9.16], [-3.18, 3.67, 10.72], [-4.76, -0.92, 13.77], [-3.17, 3.67, 15.32], [-4.76, -0.92, 16.88], [-3.17, 3.67, 19.97], [-4.76, -0.92, 21.53], [-3.17, 3.67, 23.08], [-4.76, -0.92, 26.08], [-3.17, 3.67, 27.64], [-4.73, -0.9, 29.2], [-9.53, -1.83, 7.61], [-0.0, 1.83, 9.16], [-9.53, -1.83, 10.72], [0.0, 1.83, 13.77], [-9.52, -1.83, 15.32], [0.0, 1.83, 16.88], [-9.52, -1.83, 19.97], [0.0, 1.83, 21.53], [-9.52, -1.83, 23.08], [-11.11, -0.92, 26.1], [-9.52, -1.82, 27.66], [-11.11, -0.92, 29.24], [-0.0, 3.67, 7.61], [-1.59, 4.58, 9.16], [-0.0, 3.67, 10.72], [-1.59, 4.58, 13.77], [0.0, 3.67, 15.32], [-1.59, 4.58, 16.88], [0.0, 3.67, 19.97], [-1.59, 4.58, 21.53], [0.0, 3.67, 23.08], [-1.57, 4.59, 26.09], [-11.1, 0.91, 27.65], [-1.58, 4.56, 29.21], [-2.28, 3.31, 42.86], [-2.28, 0.56, 39.17], [-2.29, 3.34, 35.47], [-1.97, 0.69, 31.8], [-9.68, -2.19, 42.86], [-9.68, 0.56, 39.17], [-9.69, -2.25, 35.51], [-9.51, 0.27, 31.81], [-5.98, 0.56, 42.86], [-5.98, 3.31, 39.17], [-5.98, 0.59, 35.48], [-5.94, 3.43, 31.8]], "largest_force_eV_per_A": 0.04}, "run_times": ["structure search with the learned potential PET-MAD and D3 (96 atoms): 102 s on 16 vCPUs (AMD EPYC).", "r²SCAN+rVV10 potentials and edges of a bulk crystal in our DFT code (6 atoms): 5 s on 16 vCPUs (Intel Xeon).", "HSE06 band edges of a bulk crystal in our DFT code (6 atoms): 6 s on 16 vCPUs (AMD EPYC).", "r²SCAN+rVV10 relaxation of a slab in our DFT code, 2 runs (84 to 96 atoms): 48 to 156 s each on 16 vCPUs (AMD EPYC, Intel Xeon).", "r²SCAN+rVV10 single point of a slab in our DFT code, 2 runs (84 to 96 atoms): 88 to 145 s each on 16 vCPUs (AMD EPYC).", "r²SCAN+rVV10 relaxation of a slab in our DFT code (12 atoms): 27 s on 16 vCPUs (AMD EPYC).", "r²SCAN+rVV10 single point of a slab in our DFT code (12 atoms): 31 s on 16 vCPUs (AMD EPYC)."]}